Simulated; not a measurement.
{"material": "amorphous Si₆₈Sr₃₂ oxynitride with 14% N", "family": "silicate, aluminate and oxynitride glasses", "design": {"Al": 0, "Mg": 0, "Sr": 32, "La": 0, "Y": 0, "Sc": 0, "Ta": 0, "Ti": 0, "nitrogen": 14}, "nominal_atomic_percent": {"Si": 26.46, "Sr": 12.45, "O": 52.54, "N": 8.55}, "method": "One small cell of this glass, which a learned potential quenched from the melt. r²SCAN in the DFT code relaxed the atoms without spin, in a cell whose volume the potential had set, and HSE06 was run on the result. A gap lies between a cell's highest filled and lowest empty levels at Γ, so tail and defect states count. The formation energy is from the elements' crystals and O₂ and N₂ molecules, with no correction. The quench is many orders of magnitude faster than any real melt's, and the glass has no hydrogen or pores, so a deposited film may be denser or lighter. This composition may crystallise, unmix or lose nitrogen when it is really melted.", "check_against_measurements": "None of these values has been checked against measurements.", "atoms_in_the_cell": {"N": 8, "O": 42, "Si": 22, "Sr": 10}, "shows_crystalline_order": false, "formation_energy_ev_per_atom": -2.726, "r2scan_gap_ev": 3.367, "hse06_gap_ev": 4.293, "relaxation": {"converged": true, "steps": 7, "energy_change_ev": -0.104, "largest_force_left_ev_per_angstrom": 0.051}, "structure_from_the_learned_potential": {"cubic_cell_side_angstrom": 10.618, "positions_angstrom": {"N": [[1.636, 0.76, 5.454], [5.424, 10.044, 3.311], [8.778, 4.766, 1.134], [7.135, 3.988, 9.452], [2.158, 4.818, 2.116], [7.386, 5.285, 3.685], [9.967, 6.401, 5.126], [6.247, 10.496, 5.983]], "O": [[2.172, 3.408, 8.899], [2.34, 9.815, 7.57], [5.184, 8.151, 1.194], [3.121, 9.829, 1.963], [1.052, 7.241, 3.163], [3.719, 9.553, 5.444], [6.011, 2.097, 1.585], [4.412, 4.656, 3.97], [9.928, 3.574, 9.501], [7.88, 4.797, 6.324], [8.98, 6.499, 9.602], [2.448, 2.8, 3.87], [8.665, 7.667, 1.345], [2.121, 7.651, 8.971], [2.977, 3.045, 6.429], [2.867, 7.156, 1.312], [10.024, 4.243, 3.636], [8.415, 2.152, 0.429], [8.134, 0.247, 2.127], [0.12, 4.015, 6.296], [5.236, 1.88, 9.618], [4.35, 1.417, 4.956], [6.647, 2.025, 7.486], [9.865, 9.04, 4.069], [2.949, 5.555, 7.694], [5.254, 5.595, 1.688], [0.113, 9.553, 9.078], [5.35, 7.096, 3.884], [2.521, 10.115, 10.078], [4.313, 6.301, 9.979], [7.511, 10.318, 8.388], [7.44, 7.312, 5.786], [8.759, 1.101, 6.241], [3.36, 1.6, 0.841], [8.091, 2.765, 2.968], [0.932, 0.75, 1.371], [1.844, 5.176, 4.738], [4.572, 7.625, 7.775], [1.374, 8.443, 5.484], [5.25, 10.464, 0.545], [0.357, 6.344, 0.726], [4.861, 3.882, 8.013]], "Si": [[4.963, 1.444, 0.529], [5.655, 5.664, 3.292], [2.159, 9.863, 5.923], [8.587, 4.366, 2.793], [9.28, 6.402, 0.586], [1.554, 6.356, 1.865], [4.755, 9.586, 1.902], [2.371, 0.222, 0.947], [8.521, 3.671, 10.329], [7.427, 0.532, 6.987], [1.648, 9.263, 8.97], [2.815, 1.944, 5.21], [5.03, 10.488, 4.857], [8.171, 5.996, 5.287], [4.387, 6.765, 0.94], [0.171, 7.807, 4.439], [7.613, 1.707, 1.778], [3.227, 3.881, 7.806], [3.511, 6.813, 8.648], [0.196, 4.889, 4.967], [2.762, 4.372, 3.578], [6.085, 2.976, 8.702]], "Sr": [[7.47, 8.615, 3.568], [4.989, 10.037, 8.278], [6.611, 2.923, 5.22], [10.213, 0.746, 3.671], [1.212, 3.162, 0.527], [0.189, 5.536, 8.29], [8.783, 9.716, 10.444], [0.067, 1.96, 7.483], [6.924, 6.212, 8.184], [3.641, 7.037, 5.456]]}}, "structure_relaxed_by_dft": {"cubic_cell_side_angstrom": 10.618, "positions_angstrom": {"N": [[1.641, 0.766, 5.457], [5.406, 10.045, 3.306], [8.785, 4.75, 1.133], [7.138, 3.985, 9.444], [2.146, 4.823, 2.121], [7.382, 5.29, 3.69], [9.952, 6.424, 5.114], [6.279, 10.489, 5.955]], "O": [[2.168, 3.372, 8.903], [2.295, 9.805, 7.566], [5.173, 8.141, 1.223], [3.098, 9.819, 1.937], [1.004, 7.255, 3.123], [3.738, 9.561, 5.485], [6.033, 2.087, 1.562], [4.414, 4.68, 3.973], [9.932, 3.607, 9.495], [7.909, 4.794, 6.315], [8.954, 6.521, 9.631], [2.459, 2.812, 3.872], [8.683, 7.624, 1.427], [2.166, 7.655, 8.993], [2.962, 3.061, 6.43], [2.847, 7.16, 1.289], [10.002, 4.245, 3.655], [8.431, 2.148, 0.406], [8.142, 0.244, 2.126], [0.134, 4.057, 6.306], [5.229, 1.87, 9.616], [4.354, 1.421, 4.974], [6.635, 2.01, 7.494], [9.846, 9.059, 4.082], [2.957, 5.544, 7.723], [5.25, 5.599, 1.693], [0.092, 9.433, 9.1], [5.358, 7.105, 3.871], [2.487, 10.148, 10.058], [4.33, 6.309, 9.983], [7.503, 10.301, 8.381], [7.432, 7.322, 5.79], [8.748, 1.12, 6.245], [3.375, 1.595, 0.849], [8.088, 2.756, 2.954], [0.935, 0.784, 1.363], [1.84, 5.199, 4.727], [4.601, 7.599, 7.764], [1.388, 8.452, 5.447], [5.253, 10.454, 0.542], [0.353, 6.301, 0.701], [4.858, 3.862, 8.017]], "Si": [[4.972, 1.435, 0.527], [5.663, 5.676, 3.286], [2.165, 9.861, 5.916], [8.572, 4.36, 2.788], [9.272, 6.391, 0.607], [1.537, 6.36, 1.852], [4.729, 9.582, 1.896], [2.362, 0.233, 0.938], [8.521, 3.675, 10.324], [7.434, 0.519, 6.987], [1.637, 9.25, 8.973], [2.824, 1.954, 5.213], [5.038, 10.499, 4.855], [8.16, 6.015, 5.295], [4.374, 6.758, 0.948], [0.159, 7.828, 4.415], [7.631, 1.697, 1.751], [3.224, 3.864, 7.823], [3.536, 6.809, 8.652], [0.192, 4.918, 4.969], [2.765, 4.386, 3.579], [6.089, 2.964, 8.707]], "Sr": [[7.463, 8.634, 3.583], [4.999, 10.034, 8.239], [6.693, 2.914, 5.234], [10.227, 0.724, 3.672], [1.206, 3.182, 0.534], [0.188, 5.596, 8.326], [8.771, 9.623, 10.454], [0.028, 2.012, 7.493], [6.957, 6.208, 8.167], [3.668, 7.043, 5.442]]}}, "run_times": ["a learned potential's quench at 7 K/ps in LAMMPS, 4 melts to a run, 4 runs (398 to 401 atoms): 2,812 to 3,632 s each on 4 vCPUs (AMD EPYC).", "a learned potential's quench of 6 small cells in LAMMPS (77 atoms): 198 s on 4 vCPUs (AMD EPYC).", "r²SCAN relaxation, 6 runs (77 to 82 atoms): 27 to 88 s each on 16 vCPUs (AMD EPYC, Intel Xeon).", "r²SCAN single point, 6 runs (77 to 82 atoms): 5 to 9 s each on 16 vCPUs (AMD EPYC, Intel Xeon).", "HSE06 single point, 6 runs (77 to 82 atoms): 12 to 34 s each on 16 vCPUs (AMD EPYC, Intel Xeon)."]}